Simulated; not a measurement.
{"property": "nucleation of a metal on a surface: a small cluster, flat against heaped", "metal": "Zn", "atoms": 3, "substrate": "monolayer h-BN", "series": ["Zn clusters on monolayer h-BN, by the number of atoms", "Clusters of 3 atoms on monolayer h-BN, by the metal", "Clusters of 3 Zn atoms, by the substrate"], "slab": "It's one free-standing layer. Its cell has 50 atoms.", "method": "Plane-wave PAW DFT, with a dipole correction, a 2×2 k-mesh and 0.03 eV of Gaussian smearing, from which the energies are extrapolated to none. r²SCAN+rVV10 (cutoff 510 eV) chose the structures. PBEsol (510 eV) and rev-vdW-DF2 (510 eV) relaxed those again wherever they give a value, with no wider search. Each of these has its own lattice constant. In the DFT code each final energy had a search for lower electronic states with collinear spins, which doesn't try every magnetic order. There is no spin–orbit, zero-point or thermal term, and no vibrations were calculated. The free atom is in each method's lowest state, which needn't be the real atom's.", "search": "The learned potentials PET-MAD-S v1.6.0 and PET-OMat-S v1.0.0 (with D3) and a third one relaxed 370 random, grown and altered starts, and any that split or came within 4.3 Å of its periodic image was dropped. r²SCAN+rVV10 at 450 eV on a 1×1 k-mesh shifted off Γ began to relax 14 of their low structures, and went on with 7, of which 4 had the full settings. A potential also chose some of the relaxations' steps, but every structure here ends on DFT's own forces (at most 0.06 eV/Å, or 0.08 in the other relaxed methods).", "definitions": "A cluster is heaped if an atom sits on top of others, or stands over 1.2 Å above one and clearly further from the slab, so an upright one counts. Any other is called flat, and can be tilted, puckered or even three-dimensional. Either may be a saddle. One under which a bond of the slab has parted counts apart, as reacted. Reactions, alloying and defects weren't searched for. But for their difference, the energies are of the lower of flat and heaped, and a positive binding is a gain.", "known_errors": "This method missed our own marks against measurements. In r²SCAN+rVV10, dimers' binding on metals had a median error of 47% (0.09 eV; always guessing the measured median gives 34%), too strong in 6 of 14, with the right sign in 10 of 11 changes over 0.1 eV. Lone atoms' binding, nearly all on metals, had a median error of 26% (0.53 eV; always guessing the measured median gives 15%), too strong in 21 of 26, with the right sign in 48 of 62 changes over 0.1 eV. Whether the flat cluster of six is the lower gave the observed wetting in 50 of 59 pairs, and wrongly said 'wets' in 9 and 'does not wet' in 0, while guessing that metals alone are wetted gets 50. No nitride, silica or passivated face was among these. A search of twice the effort from another seed, on 25 random pairs of this sort, ended over 0.1 eV lower for 8 of 129 structures and as much higher for 1 (by at most 1.2 eV, or 11% of that one's binding against free atoms). It found 6 forms that the first hadn't, and missed 3. With a denser mesh (and a metal one layer thicker) or a wider sheet, the binding per atom of 12 clusters of four against free atoms moved by at most 0.09 eV (2%). Heaped less flat moved by at most 0.11 eV (10% of its mean size), but for one case whose new search missed the lowest heap, by 2.0 eV.", "energies_eV": {"heaped less flat, for the whole cluster (positive if flat is lower)": {"r²SCAN+rVV10": 0.19, "PBEsol": 0.08, "rev-vdW-DF2": 0.13}, "binding per atom, against lone adatoms": {"r²SCAN+rVV10": 0.17, "PBEsol": 0.19, "rev-vdW-DF2": 0.06}, "binding of the last atom, against a lone adatom": {"r²SCAN+rVV10": 0.42, "PBEsol": 0.46, "rev-vdW-DF2": 0.15}, "energy per atom over the bulk metal": {"r²SCAN+rVV10": 1.37, "PBEsol": 1.34, "rev-vdW-DF2": 0.92}, "binding per atom, against free atoms": {"r²SCAN+rVV10": 0.32, "PBEsol": 0.25, "rev-vdW-DF2": 0.18}}, "agreement_on_the_sign": {"heaped less flat, for the whole cluster (positive if flat is lower)": "all 3 methods agree", "binding per atom, against lone adatoms": "all 3 methods agree"}, "structures_in_r²SCAN+rVV10": {"surface_cell_ang": [[12.5, 0.0], [6.25, 10.82]], "flat": {"shape": "planar", "raised_atoms": 0, "distances_between_neighbours_ang": [2.7, 2.7, 2.7], "each_atom's_nearest_in_the_slab_ang": ["B 3.49", "B 3.49", "B 3.48"], "heights_over_the_clean_slab's_highest_atom_but_H_ang": [3.21, 3.21, 3.21], "largest_move_of_a_slab_atom_but_H_ang": 0.02, "bader_charge_e": 0.05, "atoms'_Hirshfeld_moments_muB": [0.0, 0.0, 0.0], "moment_of_the_cell_muB": 0.0, "highest_filled_and_lowest_empty_level_on_the_mesh_from_the_vacuum_eV": [-5.41, -2.24], "binding_within_the_cluster_lifted_off_and_frozen_eV": 0.47, "binding_of_that_frozen_cluster_to_the_slab_eV": 0.47, "distance_to_its_periodic_image_ang": 9.8, "atoms_from_its_middle_ang": ["Zn -1.35 0.77 0.00", "Zn 0.01 -1.56 0.00", "Zn 1.35 0.78 0.00"], "nearest_slab_atoms_ang": ["B 2.50 1.44 -3.22", "B 0.00 -2.89 -3.22", "B -2.50 1.44 -3.22", "N 1.25 2.16 -3.23", "N 1.25 -2.17 -3.23", "N -2.50 0.00 -3.23", "N 2.50 0.00 -3.23", "N -1.25 2.16 -3.23", "N -1.25 -2.17 -3.23", "B 1.25 -0.72 -3.23", "B -1.26 -0.72 -3.23", "B 0.00 1.44 -3.23", "N 0.00 0.00 -3.21"]}, "heaped": {"shape": "planar", "raised_atoms": 1, "distances_between_neighbours_ang": [2.72, 2.74, 2.74], "each_atom's_nearest_in_the_slab_ang": ["N 3.48", "N 3.44", "B 5.76"], "heights_over_the_clean_slab's_highest_atom_but_H_ang": [3.29, 3.34, 5.69], "largest_move_of_a_slab_atom_but_H_ang": 0.05, "bader_charge_e": 0.04, "atoms'_Hirshfeld_moments_muB": [0.0, 0.0, 0.0], "moment_of_the_cell_muB": 0.0, "highest_filled_and_lowest_empty_level_on_the_mesh_from_the_vacuum_eV": [-5.48, -2.56], "binding_within_the_cluster_lifted_off_and_frozen_eV": 0.47, "binding_of_that_frozen_cluster_to_the_slab_eV": 0.29, "distance_to_its_periodic_image_ang": 10.2, "atoms_from_its_middle_ang": ["Zn 0.04 1.34 -0.82", "Zn 0.06 -1.37 -0.77", "Zn -0.10 0.03 1.58"], "nearest_slab_atoms_ang": ["N 0.03 -1.94 -4.15", "N 0.03 2.39 -4.14", "B 0.03 -0.50 -4.15", "B -1.22 1.67 -4.13", "B 1.28 1.67 -4.13", "N -1.22 0.22 -4.15", "N 1.28 0.22 -4.15", "B 1.28 -2.66 -4.12", "B -1.22 -2.66 -4.12"]}}, "lone_adatom": {"binding_against_the_free_atom_eV": {"r²SCAN+rVV10": 0.14, "PBEsol": 0.05, "rev-vdW-DF2": 0.12}, "in_r²SCAN+rVV10": {"each_atom's_nearest_in_the_slab_ang": ["B 3.54"], "heights_over_the_clean_slab's_highest_atom_but_H_ang": [3.23], "largest_move_of_a_slab_atom_but_H_ang": 0.03, "bader_charge_e": 0.02, "atoms'_Hirshfeld_moments_muB": [0.0], "moment_of_the_cell_muB": 0.0, "highest_filled_and_lowest_empty_level_on_the_mesh_from_the_vacuum_eV": [-6.09, -1.13]}}, "free_atom's_unpaired_electrons": {"r²SCAN+rVV10": 0.0, "PBEsol": 0.0, "rev-vdW-DF2": 0.0, "HSE06+D3(BJ)": 0.0}, "bulk_metal_cohesive_energy_eV": {"r²SCAN+rVV10": 1.69, "PBEsol": 1.58, "rev-vdW-DF2": 1.1}, "clean_slab_in_r²SCAN+rVV10": {"band_edges_from_the_vacuum_on_a_3x3_mesh_through_Gamma_eV": [-6.04, -0.84]}, "other_runs": "Those of the lone adatom, the clean slab and the other references are in this pair's record of two atoms, and each smaller cluster's in its own.", "run_times": ["relaxations with a learned potential, and not DFT, 4 runs (53 atoms): 1 to 7 s each on one shared H100.", "search for a cluster's structures on the learned potential PET-MAD-S v1.6.0 (53 atoms): 355 s on 8 vCPUs (AMD EPYC).", "search for a cluster's structures on the learned potential PET-OMat-S v1.0.0 (53 atoms): 118 s on 8 vCPUs (Intel Xeon).", "r²SCAN+rVV10 points of a first look at a cluster, in the DFT code, 3 runs (53 atoms): 37 to 114 s each on 8 vCPUs (AMD EPYC, AMD EPYC 9755, Intel Xeon).", "r²SCAN+rVV10 points of a first look at a cluster (first steps chosen on PET-MAD-S v1.6.0, corrected to them), in the DFT code, 7 runs (53 atoms): 51 to 125 s each on 8 vCPUs (AMD EPYC, AMD EPYC 9755, Intel Xeon).", "r²SCAN+rVV10 points of a first look at a cluster (first steps chosen on PET-OMat-S v1.0.0, corrected to them), in the DFT code, 4 runs (53 atoms): 49 to 148 s each on 8 vCPUs (AMD EPYC, Intel Xeon).", "r²SCAN+rVV10 points that relax a cluster (first steps chosen on PET-MAD-S v1.6.0, corrected to them), in the DFT code, 3 runs (53 atoms): 34 to 74 s each on 8 vCPUs (AMD EPYC, Intel Xeon).", "r²SCAN+rVV10 points that relax a cluster (first steps chosen on PET-OMat-S v1.0.0, corrected to them), in the DFT code, 2 runs (53 atoms): 24 to 82 s each on 8 vCPUs (AMD EPYC, Intel Xeon).", "r²SCAN+rVV10 points that relax a cluster, in the DFT code, 2 runs (53 atoms): 24 to 44 s each on 8 vCPUs (AMD EPYC).", "r²SCAN+rVV10 points that relax a cluster, with the search for lower states, in the DFT code, 2 runs (53 atoms): 85 to 524 s each on 16 vCPUs (AMD EPYC, Intel Xeon).", "r²SCAN+rVV10 points that relax a cluster, with the search for lower states (first steps chosen on PET-MAD-S v1.6.0, corrected to them), in the DFT code, 2 runs (53 atoms): 124 to 148 s each on 16 vCPUs (AMD EPYC, Intel Xeon).", "PBEsol points that relax a cluster, with the search for lower states, in the DFT code (53 atoms): 28 s on 16 vCPUs (AMD EPYC).", "rev-vdW-DF2 points that relax a cluster, with the search for lower states, in the DFT code (53 atoms): 113 s on 16 vCPUs (Intel Xeon).", "r²SCAN+rVV10 single points of a cluster lifted off its slab, with the search for lower states, in the DFT code, 2 runs (3 atoms): 50 to 93 s each on 8 vCPUs (AMD EPYC, Intel Xeon).", "PBEsol points that relax a cluster, with the search for lower states (first steps chosen on PET-MAD-S v1.6.0, corrected to them), in the DFT code (53 atoms): 39 s on 16 vCPUs (AMD EPYC).", "rev-vdW-DF2 points that relax a cluster, with the search for lower states (first steps chosen on PET-MAD-S v1.6.0, corrected to them), in the DFT code (53 atoms): 137 s on 16 vCPUs (AMD EPYC)."]}